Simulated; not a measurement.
{"series": "Core-level shifts of the host's atoms around an interstitial guest next to an interstitial F in crystalline InGaZnO₄, with Ga and Zn ordered in rows", "what_changes": "the guest and the charge, and with them at times the shape or the kind of site", "about": "These values are gathered from the members' own records, and the series may have further members that aren't given here. A pair of members is compared in the methods that have both. The methods disagree on it if two put it in opposite orders, each by more than any stated margin, and it's otherwise too close to tell if one is within that margin. Signs are counted likewise. A percentage is null where the mean size is within the margin. Agreement between methods doesn't show that they're right.", "quantities": [{"quantity": "the O 1s shift of any O that is bonded to H, or else of the defect's own O, or else of the one whose bonds it changes most, or if our count of bonds finds none, of the one within 5.5 Å that has the largest initial-state shift, against its own site in the perfect crystal (or, if it's on none, the mean of the sites), in eV", "methods_and_checks": ["Each is a ΔSCF shift in VASP, with a whole core hole, on r²SCAN's structure in a cell of 168 sites, and is positive for a higher binding energy. A small v is a vacancy. This method missed its lab check: r²SCAN's shifts of hosts' atoms were a mean 56% off those measured for the same bonds at surfaces, at interfaces and in films, mostly too large at charged defects and too small at neutral ones, and its shifts of guests were 89% off. That of Si–H in silicon had the wrong sign, and no metal's line was checked."], "members": [{"member": "F_i–F_i(-2)", "note": "The O is part of the defect itself, on no site of O's own or sharing one, and has 1 Ga at 1.81 Å and 2 Zn at 1.97 to 2.00 Å. The empty site of O is of kind 2 of 4, which has 2 Ga at 1.90 Å and 2 Zn at 1.99 to 2.34 Å in the perfect crystal.", "r²SCAN": -1.96, "HSE06": -2.01, "PBEsol": -1.82}, {"member": "F_i–F_i(0)", "note": "The O is part of the defect itself, on no site of O's own or sharing one, and has 1 O at 1.47 Å, 1 Ga at 1.94 Å and 1 Zn at 1.95 Å. The empty site of O is of kind 2 of 4, which has 2 Ga at 1.89 to 1.90 Å and 2 Zn at 1.99 to 2.34 Å in the perfect crystal. With the hole the lowest empty level lies only 0.12 eV in PBEsol above the highest filled one, at this k-point. So some charge may have fallen towards that hole, or another final state may lie close by, and this shift is less sure.", "r²SCAN": 1.99, "HSE06": 2.13, "PBEsol": 1.87}], "agreement": {"margin": 0.1, "all methods": {"on_each_member's_sign": {"agree": 2, "disagree": 0}, "on_each_pair's_order": {"agree": 1, "disagree": 0}}, "HSE06 against r²SCAN": {"on_each_member's_sign": {"agree": 2, "disagree": 0}, "on_each_pair's_order": {"agree": 1, "disagree": 0}, "mean_difference": 0.045, "mean_absolute_difference_as_percent_of_the_mean_size": 4.8, "mean_absolute_difference_in_changes_between_members_as_percent_of_their_mean_size": 4.8}, "PBEsol against r²SCAN": {"on_each_member's_sign": {"agree": 2, "disagree": 0}, "on_each_pair's_order": {"agree": 1, "disagree": 0}, "mean_difference": 0.01, "mean_absolute_difference_as_percent_of_the_mean_size": 6.6, "mean_absolute_difference_in_changes_between_members_as_percent_of_their_mean_size": 6.6}}}]}